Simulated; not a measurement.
{"formula": "CuScTe2", "space_group": "R3m", "property": "infrared spectrum", "method": {"name": "r²SCAN+rVV10, from the harmonic vibrations at Γ and the Born charges, with the response to a field in r²SCAN", "program": "dft", "known_error": "In our tests of r²SCAN on 200 measured infrared and Raman lines of 41 crystals, half of the frequencies were within 1.6% and nine in ten within 7%, soft ones worst, but no intensity was compared with a measurement."}, "notes": ["By symmetry, the optical modes are 3A1 + 3E, seen in both Raman and infrared spectra.", "Only a few kinds of bond are examined in naming a mode's motion, so it may also stretch others.", "The lines are at their harmonic, transverse frequencies. Stability away from Γ wasn't calculated. Intensities are areas, averaged over directions and for a mole of the formula as it's written. A relative one has the largest as 100. Brackets give the direction of the field that is absorbed. Only the main shares of the kinetic energy are given.", "The remaining notes are on the crystal's structure and ground state.", "r²SCAN+rVV10 puts Cu's and Ag's filled d levels too high, so such a compound's gap is typically 0.6 to 1.1 eV too narrow, and can close.", "With spin–orbit coupling a gap in r²SCAN+rVV10 is usually too narrow, so it needn't be nearer the real one than the gap without."], "caution": "Some of these results are doubtful; see the notes after them.", "values": {"infrared_active_lines": 6, "strongest_line_cm-1": null}, "structure": {"cell": {"a": 4.172, "c": 20.705}, "sites": [["Cu", "3a", 0, 0, 0], ["Sc", "3a", 0, 0, 0.135], ["Te", "3a", 0, 0, 0.3793], ["Te", "3a", 0, 0, 0.8772]], "relaxed_in": "r²SCAN+rVV10", "starting_structure": "a guess, made by putting other elements into another crystal's structure, and relaxing or resizing it with learned potentials"}, "ground_state": {"method": "r²SCAN+rVV10", "program": "dft", "energy_above_hull_meV_per_atom": 8, "magnetic_order": "none"}, "notes_on_the_results": {"notes": ["In r²SCAN+rVV10 the gap is only 0.17 eV, under the 0.3 eV that we ask of an infrared spectrum. So the spectrum's numbers are only as calculated, and none but the number of lines counts as a value.", "The Born charges, as means over directions and each element's atoms, are 0.94 for Cu, 3.79 for Sc and −2.36 for Te. A line's dipole needn't follow from the mean Born charges, since their principal values run from 2.59 to 4.39 for Sc and from −2.80 to −1.65 for Te.", "Spin–orbit coupling closes the gap in r²SCAN+rVV10, so these values, which leave it out, may be far off.", "The remaining notes are on the crystal's structure and ground state.", "Spin–orbit coupling takes the ground state's density of states at the Fermi level from 0.00 to 0.05 per eV per atom."]}, "run_times": {"this_property": ["r²SCAN+rVV10 finite-difference Γ-point phonons with their ground state (4 atoms, 256 k-points): 21 s on 16 vCPUs (AMD EPYC).", "r²SCAN DFPT permittivity and Born charges with their ground state (4 atoms, 256 k-points, 1,372-point k-mesh for the density and further k-points of its own for the field's response): 1.7 min on 4 vCPUs (AMD EPYC).", "Together these used 12 vCPU-minutes."]}}